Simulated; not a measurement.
{"material": "Pm-3m YPt₃(110) on Ia-3 Sc₂O₃(110)", "family": "metals on semiconductors and insulators", "design": {"substrate": "Sc2O3", "film": "YPt3", "fit": 1}, "method": "One abrupt interface between two stoichiometric slabs in vacuum, at 0 K, with the film strained to the substrate. Indices are on the axes of each space group's standard setting. Each crystal was relaxed beforehand in r²SCAN+rVV10 in VASP. The learned potential PET-MAD ranked its faces and endings, and with D3 chose the arrangement, and but for magnetic metals and some other magnets set the film's thinning and inner displacements and each slab's far face, which DFT holds as they are. r²SCAN+rVV10 in our DFT code (PAW, 480 eV, dipole correction) relaxed up to 6 Å on each side of the interface, and the same atoms of each slab alone, for up to three pairs of endings. The values are those of the pair with the highest work of separation less the cost of its two cuts, which is the potential's less what the bare slabs gain in DFT. Band edges are those of the unstrained bulk crystals in HSE06, plus any spin–orbit shift from r²SCAN in VASP, lined up by the atoms' potentials in each slab's middle, and followed to the interface along any field there.", "check_against_measurements": {"summary": "The barriers were compared with published measurements on 249 pairs, whatever face was measured and with a pair's two barriers related by its measured gap, and were 0.45 eV off for electrons and 0.53 for holes (root mean square), with the largest misses on wide gaps. Their differences between two substrates under one metal beat predicting none, though for electrons only narrowly without the gaps of over 5 eV, but those between two metals on one substrate didn't: they were 0.44 eV off against 0.38, though 70% of those measured at 0.2 eV or more had the right sign. The works were compared with those of 62 pairs, mostly from liquid drops on ceramics or glass and then raised by 28% (the median by which the solid metals' calculated surface energies exceed their liquids' measured surface tensions), and were 0.76 J/m² too high on average, most of all on nitrides, SiC and diamond, and their differences were worse than predicting none (1.04 against 0.54 J/m²). The dipole is unchecked. Where two metals' barriers were calculated to differ by 0.65 eV or more, the measured difference was typically a third of that, so a ranking of metals is the calculation's, and may not hold in real contacts. The 25 electron barriers that were calculated at 0.6 eV or less, with 1.5 eV or more for holes, were 0.5 eV too low on average. About a fifth of the library was added after this comparison: most of its magnets, ordered alloys and semimetals, every crystal of over 24 atoms, and those with Pr, Nd or a noble gas. Eleven electron barriers with those metals, seven of them Cr's, were then 0.77 eV off, or 0.43 without Cr on BN, which was 2.2 eV too low. Three more were stopped unfinished.", "properties": {"electron barrier": {"bar": "missed, with an error in a change of substrate of 0.63 eV, against a bar of 0.40 and 1.31 for predicting no change", "least_change_taken_as_resolved": "0.65 eV"}, "hole barrier": {"bar": "missed, with an error in a change of substrate of 0.80 eV, against a bar of 0.40 and 1.71 for predicting no change", "least_change_taken_as_resolved": "0.8 eV"}}, "failed": {"a barrier's change between two metals on one substrate": "an error of 0.44 eV, against a bar of 0.40 and 0.38 for predicting no change", "work of separation": "an error in a change of 1.04 J/m², against a bar of 0.45 and 0.54 for predicting no change"}}, "known_limit": "Against measurements of liquid metals on crystals with a gap, this method's works of separation did worse than predicting no change. They are those of ideal, clean faces, and can be many times the measured ones, above all on diamond, SiC and nitrides.", "warnings": ["Only those faces of Sc₂O₃ that have small cells were tried, so it may have one of lower energy.", "Nothing tests how far the two crystals would react in time, or whether this interface could be grown. Other faces, endings or oxygen contents can give very different values."], "substrate": {"formula": "Sc2O3", "space_group": "Ia-3", "lattice_lengths_A": [9.841, 9.841, 9.841], "face": "(110)", "cells_in_the_ending": 1, "outer_planes_before_relaxing": "Sc₃O₃, ScO₃ at 0.4 Å, ScO₃ at 1.8 Å, Sc₃O₂ at 2.1 Å", "on_the_relaxed_bare_face": "each element's outermost atom lies at a depth of 0.0 Å for O and 0.1 Å for Sc", "hse06_gap_eV": 5.69, "r2scan_rvv10_gap_without_spin_orbit_coupling_eV": 4.42, "spin_orbit_coupling_included": false, "bare_ionisation_energy_eV": 6.5, "bare_electron_affinity_eV": 0.82}, "film": {"formula": "YPt3", "space_group": "Pm-3m", "lattice_lengths_A": [4.088, 4.088, 4.088], "face": "(110)", "cells_in_the_ending": 1, "outer_planes_before_relaxing": "Pt₂, YPt at 1.4 Å, Pt₂ at 2.9 Å", "on_the_relaxed_bare_face": "each element's outermost atom lies at a depth of 0.0 Å for Pt and 1.3 Å for Y", "note": "The lattice lengths are the unstrained crystal's, and the bare levels the strained film's.", "bare_work_function_eV": 4.98}, "fit": "6 cells of YPt₃(110) on 2 of Sc₂O₃(110), with [1-12] along [001], in 137.0 Å² and 336 atoms; the film is strained by −1.7% and −1.7% in the plane and +1.8% along its normal", "values": {"electron_barrier_eV": 2.36, "hole_barrier_eV": 3.33, "work_of_separation_J_per_m2": 1.57, "shortest_distance_across_A": 2.08, "interface_dipole_eV": 1.81}, "standard_errors": {"work_of_separation_J_per_m2": 0.01, "electron_barrier_eV": 0.2, "hole_barrier_eV": 0.2, "interface_dipole_eV": 0.1, "shortest_distance_across_A": 0.01}, "definitions": {"electron_barrier_eV": "The substrate's conduction edge less the Fermi level.", "hole_barrier_eV": "The Fermi level less the substrate's valence edge.", "work_of_separation_J_per_m2": "The energy to part the interface into two relaxed slabs, with the film still strained.", "shortest_distance_across_A": "The shortest distance between an atom of the substrate and one of the film.", "interface_dipole_eV": "How far joining raises the film's levels against the substrate's, from where a common vacuum level puts them.", "standard_errors": "Rough allowances for tied endings, a field in a slab, charge in r²SCAN's bands or a semimetal's gap on the k-mesh. They aren't statistical, and leave out the method's own error."}, "search": ["the learned potential PET-MAD, with D3's dispersion, relaxed 128 placings of 6 pairs of endings, and has a work of separation of 1.79 J/m² for this one", "Sc₂O₃ ends, before relaxing and in one cell of its face, in Sc₃O₃, ScO₃ at 0.4 Å, ScO₃ at 1.8 Å, Sc₃O₂ at 2.1 Å", "YPt₃ ends, before relaxing and in one cell of its face, in Pt₂, YPt at 1.4 Å, Pt₂ at 2.9 Å"], "other_endings": ["in the same DFT with YPt₃ ending in Pt, YPt at 1.4 Å, Pt₂ at 2.9 Å (the cut goes through a plane of Pt₂, and leaves it partly filled, with Pt), which ranks 0.02 J/m² behind: electron barrier 1.96 eV, hole barrier 3.73 eV, dipole +1.60 eV and work of separation 1.58 J/m², with a bare work function of 4.38 eV for YPt₃ and Pt–O nearest across (its joined cell's furthest atom, of Pt, moved 1.58 Å; less sure, for a rearranged joined cell and a rearranged bare slab)", "in the same DFT with Sc₂O₃ ending in ScO₃, Sc₃O₂ at 0.4 Å, O at 0.6 Å, Sc₃O₃ at 2.0 Å, which ranks 0.03 J/m² behind: electron barrier 2.32 eV, hole barrier 3.36 eV, dipole +1.69 eV and work of separation 1.54 J/m², with a bare ionisation energy of 6.65 eV for Sc₂O₃ and Pt–O nearest across (its joined cell's furthest atom, of Sc, moved 0.45 Å)", "another pair of endings ties with the first, in this ranking or in the potential's alone, so its values could have come first"], "bonding": "shortest distance across 2.08 Å (Pt–O, the film's atom first); contacts within 1.17 times their covalent radii and 0.7 Å of both atoms' shortest: Pt–O 5.8 per nm² at 2.08–2.25 Å, Pt–Sc 8.8 per nm² at 2.60–3.50 Å, Y–Sc 1.5 per nm² at 3.55–3.58 Å", "structure": {"cell_A": [[5.682, 8.035, 0.0], [-11.364, 8.035, 0.0], [0.0, 0.0, 44.8]], "symbols": "O Sc O O Sc Sc O Sc O O Sc O O O Sc Sc O O O Sc O Sc O O Sc Sc O Sc O O Sc O O O Sc Sc O O O Sc O Sc O O Sc Sc O Sc O O Sc O O O Sc Sc O O O Sc O Sc O O Sc Sc O Sc O O Sc O O O Sc Sc O O O Sc O Sc O O Sc Sc O Sc O O Sc O O O Sc Sc O O O Sc O Sc O O Sc Sc O Sc O O Sc O O O Sc Sc O O O Sc O Sc O O Sc Sc O Sc O O Sc O O O Sc Sc O O O Sc O Sc O O Sc Sc O Sc O O Sc O O O Sc Sc O O O Sc O Sc O O Sc Sc O Sc O O Sc O O O Sc Sc O O O Sc O Sc O O Sc Sc O Sc O O Sc O O O Sc Sc O O O Sc O Sc O O Sc Sc O Sc O O Sc O O O Sc Sc O O O Sc O Sc O O Sc Sc O Sc O O Sc O O O Sc Sc O O O Sc Y Pt Pt Pt Y Pt Pt Pt Y Pt Pt Pt Y Pt Pt Pt Y Pt Pt Pt Y Pt Pt Pt Y Pt Pt Pt Y Pt Pt Pt Y Pt Pt Pt Y Pt Pt Pt Y Pt Pt Pt Y Pt Pt Pt Y Pt Pt Pt Y Pt Pt Pt Y Pt Pt Pt Y Pt Pt Pt Y Pt Pt Pt Y Pt Pt Pt Y Pt Pt Pt Y Pt Pt Pt Y Pt Pt Pt Y Pt Pt Pt Y Pt Pt Pt Y Pt Pt Pt", "substrate_atoms": 240, "positions_from_the_learned_potential_A": [[-6.3, 11.97, 6.61], [1.15, 2.23, 6.87], [-3.69, 10.0, 6.69], [2.6, 6.44, 6.83], [-7.12, 8.0, 7.05], [-1.48, 4.0, 7.04], [-8.2, 9.74, 6.85], [-6.87, 13.83, 7.2], [-1.93, 6.01, 7.2], [0.7, 4.11, 7.17], [-6.97, 10.88, 8.21], [0.42, 7.02, 8.44], [-10.43, 9.22, 8.52], [-6.14, 8.91, 8.5], [-4.07, 9.3, 8.6], [1.64, 5.3, 8.52], [4.75, 7.26, 8.76], [-4.9, 11.29, 8.8], [-7.72, 12.76, 8.74], [-1.66, 7.12, 8.85], [0.83, 4.02, 10.01], [-7.33, 8.18, 10.14], [-7.86, 10.26, 10.08], [-5.02, 13.71, 10.29], [-9.94, 10.04, 10.38], [4.25, 6.02, 10.36], [2.17, 6.35, 10.4], [-1.21, 3.86, 10.6], [-3.51, 9.82, 10.6], [-9.33, 8.02, 10.67], [1.62, 4.88, 11.83], [4.86, 7.31, 11.91], [-6.5, 8.76, 11.92], [-7.58, 12.82, 11.98], [-7.31, 10.76, 12.07], [-1.62, 6.74, 12.07], [-5.27, 11.19, 12.16], [1.9, 2.82, 12.23], [-0.41, 5.01, 12.24], [-4.46, 9.18, 12.32], [-0.67, 7.93, 13.49], [4.06, 6.17, 13.57], [1.9, 5.99, 13.57], [-0.41, 2.16, 13.74], [-1.42, 4.02, 13.81], [-7.1, 8.04, 13.81], [-5.27, 13.92, 13.89], [-9.74, 9.9, 14.06], [-7.58, 10.08, 14.06], [-5.01, 8.14, 14.14], [-1.22, 6.89, 15.31], [-5.27, 11.06, 15.39], [-7.58, 13.25, 15.4], [-0.41, 4.89, 15.46], [1.62, 5.31, 15.55], [-4.06, 9.33, 15.55], [1.9, 3.25, 15.64], [0.82, 7.31, 15.71], [-10.55, 8.76, 15.72], [-7.31, 11.19, 15.8], [3.66, 8.03, 16.97], [-4.46, 12.2, 17.05], [-2.17, 6.26, 17.05], [-7.85, 9.71, 17.22], [4.26, 6.03, 17.29], [1.42, 2.01, 17.29], [-0.67, 2.34, 17.37], [1.62, 7.89, 17.54], [2.17, 5.8, 17.54], [-6.5, 12.06, 17.62], [-4.06, 8.9, 18.79], [2.02, 3.29, 18.87], [-0.82, 4.74, 18.87], [-10.43, 8.8, 18.94], [-1.62, 6.74, 19.03], [-7.31, 10.76, 19.03], [0.41, 7.17, 19.12], [4.74, 6.84, 19.19], [-6.09, 9.03, 19.2], [1.22, 5.17, 19.28], [-6.35, 11.95, 20.45], [1.22, 2.15, 20.52], [-3.78, 10.0, 20.52], [2.43, 6.17, 20.7], [-7.1, 8.04, 20.77], [-1.42, 4.02, 20.77], [-8.11, 9.9, 20.85], [-6.9, 13.92, 21.02], [-1.9, 6.07, 21.02], [0.67, 4.12, 21.1], [-6.9, 10.91, 22.25], [0.39, 7.02, 22.34], [-10.42, 9.2, 22.31], [-6.1, 8.9, 22.43], [-4.07, 9.31, 22.46], [1.64, 5.31, 22.48], [4.75, 7.25, 22.62], [-4.85, 11.34, 22.69], [-7.7, 12.77, 22.66], [-1.65, 7.15, 22.74], [0.8, 4.05, 23.93], [-7.35, 8.16, 23.97], [-7.9, 10.26, 23.96], [-5.01, 13.73, 24.2], [1.4, 2.02, 24.18], [-7.1, 13.98, 24.29], [2.21, 6.35, 24.28], [-1.22, 3.89, 24.54], [-3.51, 9.79, 24.41], [-9.39, 8.06, 24.56], [1.68, 4.88, 25.66], [4.87, 7.27, 25.89], [-6.63, 8.73, 25.75], [-7.57, 12.7, 25.82], [-7.39, 10.67, 25.98], [-1.64, 6.82, 25.97], [-5.26, 11.03, 25.97], [1.84, 2.83, 26.05], [-0.31, 5.29, 26.1], [-4.7, 9.04, 25.88], [-3.46, 3.94, 6.61], [-1.69, 10.27, 6.87], [-0.85, 1.97, 6.69], [-5.92, 6.44, 6.83], [1.4, 8.0, 7.05], [-4.32, 12.03, 7.04], [0.32, 9.74, 6.85], [-4.03, 5.79, 7.2], [-4.77, 14.04, 7.2], [-2.14, 12.14, 7.17], [1.55, 10.88, 8.21], [-8.11, 7.02, 8.44], [-1.91, 9.22, 8.52], [2.39, 8.91, 8.5], [-1.23, 1.27, 8.6], [-6.88, 5.3, 8.52], [-3.77, 7.26, 8.76], [-2.06, 3.25, 8.8], [-4.88, 4.73, 8.74], [-4.5, 15.15, 8.85], [-2.01, 12.05, 10.01], [1.2, 8.18, 10.14], [0.66, 10.26, 10.08], [-2.18, 5.68, 10.29], [-1.42, 10.04, 10.38], [-4.27, 6.02, 10.36], [-6.36, 6.35, 10.4], [-4.05, 11.9, 10.6], [-0.67, 1.78, 10.6], [-0.8, 8.02, 10.67], [-6.9, 4.88, 11.83], [-3.66, 7.31, 11.91], [2.02, 8.76, 11.92], [-4.74, 4.79, 11.98], [1.22, 10.76, 12.07], [-4.46, 14.78, 12.07], [-2.43, 3.15, 12.16], [-0.94, 10.85, 12.23], [-3.25, 13.05, 12.24], [-1.62, 1.15, 12.32], [-9.19, 7.93, 13.49], [-4.46, 6.17, 13.57], [-6.62, 5.99, 13.57], [-3.25, 10.19, 13.74], [-4.26, 12.05, 13.81], [1.42, 8.04, 13.81], [-2.43, 5.88, 13.89], [-1.22, 9.9, 14.06], [0.94, 10.08, 14.06], [3.51, 8.14, 14.14], [-9.74, 6.89, 15.31], [-2.43, 3.02, 15.39], [-4.74, 5.22, 15.4], [-3.25, 12.92, 15.46], [-6.9, 5.31, 15.55], [-1.22, 1.29, 15.55], [-0.94, 11.28, 15.64], [-7.7, 7.31, 15.71], [-2.02, 8.76, 15.72], [-4.46, 3.16, 15.8], [-4.86, 8.03, 16.97], [-1.62, 4.16, 17.05], [-5.01, 14.29, 17.05], [0.67, 9.71, 17.22], [-4.26, 6.03, 17.29], [-1.42, 10.04, 17.29], [-3.51, 10.37, 17.37], [-6.9, 7.89, 17.54], [-6.35, 5.8, 17.54], [-3.66, 4.02, 17.62], [-1.22, 0.86, 18.79], [-0.82, 11.33, 18.87], [-3.66, 12.78, 18.87], [-1.9, 8.8, 18.94], [-4.46, 14.78, 19.03], [1.22, 10.76, 19.03], [-8.11, 7.17, 19.12], [-3.78, 6.84, 19.19], [2.43, 9.03, 19.2], [-7.31, 5.17, 19.28], [-3.51, 3.92, 20.45], [-1.62, 10.19, 20.52], [-0.94, 1.97, 20.52], [-6.09, 6.17, 20.7], [1.42, 8.04, 20.77], [-4.26, 12.05, 20.77], [0.41, 9.9, 20.85], [-4.06, 5.88, 21.02], [-4.74, 14.1, 21.02], [-2.17, 12.15, 21.1], [-4.06, 2.87, 22.24], [-8.12, 7.02, 22.35], [-1.9, 9.2, 22.33], [2.42, 8.9, 22.41], [-1.23, 1.27, 22.44], [-6.89, 5.31, 22.49], [-3.77, 7.25, 22.62], [-2.02, 3.31, 22.69], [-4.86, 4.74, 22.67], [-4.49, 15.19, 22.73], [-2.03, 12.07, 23.94], [1.17, 8.15, 23.95], [0.6, 10.25, 23.93], [-2.16, 5.71, 24.24], [-1.46, 10.03, 24.2], [-4.25, 5.96, 24.28], [-6.3, 6.36, 24.29], [-4.06, 11.92, 24.54], [-0.65, 1.77, 24.38], [-0.87, 8.05, 24.6], [-6.81, 4.87, 25.65], [-3.66, 7.28, 25.9], [1.96, 8.75, 25.66], [-4.69, 4.66, 25.81], [1.17, 10.66, 25.89], [-4.47, 14.86, 25.92], [-2.37, 2.98, 26.0], [-0.95, 10.85, 26.06], [-3.11, 13.36, 26.03], [3.88, 9.03, 25.83], [-0.1, 1.35, 38.19], [-1.05, 4.03, 37.94], [1.32, 3.33, 36.78], [0.36, 6.06, 36.78], [-1.05, 4.02, 35.17], [-0.11, 1.35, 35.28], [0.36, 6.04, 33.73], [1.31, 3.35, 33.73], [-0.1, 1.35, 32.28], [-1.05, 4.04, 32.25], [1.29, 3.36, 30.77], [0.38, 6.03, 30.8], [-1.03, 4.09, 29.22], [-0.14, 1.35, 29.39], [0.44, 6.11, 27.91], [1.39, 3.14, 28.05], [-5.79, 5.37, 38.19], [-6.73, 8.05, 37.94], [-4.36, 7.35, 36.78], [-5.32, 10.08, 36.78], [-6.74, 8.04, 35.17], [-5.79, 5.37, 35.28], [-5.32, 10.06, 33.73], [-4.37, 7.37, 33.73], [-5.78, 5.37, 32.27], [-6.73, 8.05, 32.23], [-4.43, 7.38, 30.73], [-5.34, 10.02, 30.76], [-6.75, 8.06, 29.06], [-5.86, 5.39, 29.38], [-5.31, 10.39, 28.08], [-4.28, 7.27, 27.97], [-7.68, 10.72, 38.19], [2.74, 5.37, 37.94], [-6.25, 12.71, 36.78], [4.15, 7.4, 36.78], [2.73, 5.36, 35.17], [-7.68, 10.72, 35.28], [4.15, 7.38, 33.73], [-6.26, 12.72, 33.73], [-7.69, 10.72, 32.28], [2.73, 5.36, 32.27], [-6.27, 12.74, 30.81], [4.14, 7.37, 30.8], [2.72, 5.35, 29.32], [-7.68, 10.69, 29.38], [4.22, 7.41, 27.99], [-6.37, 12.82, 27.95], [-2.0, 6.71, 38.19], [-2.95, 9.39, 37.94], [-0.57, 8.69, 36.78], [-1.54, 11.42, 36.78], [-2.95, 9.38, 35.17], [-2.0, 6.7, 35.28], [-1.53, 11.4, 33.73], [-0.58, 8.71, 33.73], [-2.02, 6.7, 32.27], [-2.98, 9.37, 32.26], [-0.6, 8.69, 30.86], [-1.55, 11.37, 30.83], [-2.94, 9.35, 29.3], [-1.97, 6.7, 29.35], [-1.48, 11.29, 28.02], [-0.53, 8.65, 28.0], [-3.89, 12.06, 38.19], [-4.84, 14.74, 37.94], [-8.15, 6.01, 36.78], [-9.11, 8.74, 36.78], [-4.84, 14.74, 35.17], [-3.9, 12.06, 35.28], [-9.11, 8.72, 33.73], [-8.15, 6.03, 33.73], [-3.9, 12.06, 32.3], [-4.83, 14.74, 32.29], [-8.12, 6.09, 30.78], [-9.07, 8.71, 30.83], [-4.85, 14.73, 29.41], [-3.84, 12.08, 29.48], [-9.24, 8.59, 27.93], [-8.2, 5.86, 27.98], [1.79, 8.04, 38.19], [0.84, 10.72, 37.94], [-2.47, 2.0, 36.78], [-3.43, 4.72, 36.78], [0.84, 10.72, 35.17], [1.79, 8.04, 35.28], [-3.43, 4.7, 33.73], [-2.47, 2.01, 33.73], [1.79, 8.04, 32.27], [0.84, 10.73, 32.3], [-2.46, 2.04, 30.81], [-3.4, 4.7, 30.75], [0.8, 10.7, 29.45], [1.82, 8.02, 29.34], [-3.65, 4.7, 27.95], [-2.53, 2.14, 28.07]], "relaxed_positions_A": [[-6.3, 11.97, 6.61], [1.15, 2.23, 6.87], [-3.69, 10.0, 6.69], [2.6, 6.44, 6.83], [-7.12, 8.0, 7.05], [-1.48, 4.0, 7.04], [-8.2, 9.74, 6.85], [-6.87, 13.83, 7.2], [-1.93, 6.01, 7.2], [0.7, 4.11, 7.17], [-6.97, 10.88, 8.21], [0.42, 7.02, 8.44], [-10.43, 9.22, 8.52], [-6.14, 8.91, 8.5], [-4.07, 9.3, 8.6], [1.64, 5.3, 8.52], [4.75, 7.26, 8.76], [-4.9, 11.29, 8.8], [-7.72, 12.76, 8.74], [-1.66, 7.12, 8.85], [0.83, 4.02, 10.01], [-7.33, 8.18, 10.14], [-7.86, 10.26, 10.08], [-5.02, 13.71, 10.29], [-9.94, 10.04, 10.38], [4.25, 6.02, 10.36], [2.17, 6.35, 10.4], [-1.21, 3.86, 10.6], [-3.51, 9.82, 10.6], [-9.33, 8.02, 10.67], [1.62, 4.88, 11.83], [4.86, 7.31, 11.91], [-6.5, 8.76, 11.92], [-7.58, 12.82, 11.98], [-7.31, 10.76, 12.07], [-1.62, 6.74, 12.07], [-5.27, 11.19, 12.16], [1.9, 2.82, 12.23], [-0.41, 5.01, 12.24], [-4.46, 9.18, 12.32], [-0.67, 7.93, 13.49], [4.06, 6.17, 13.57], [1.9, 5.99, 13.57], [-0.41, 2.16, 13.74], [-1.42, 4.02, 13.81], [-7.1, 8.04, 13.81], [-5.27, 13.92, 13.89], [-9.74, 9.9, 14.06], [-7.58, 10.08, 14.06], [-5.01, 8.14, 14.14], [-1.22, 6.89, 15.31], [-5.27, 11.06, 15.39], [-7.58, 13.25, 15.4], [-0.41, 4.89, 15.46], [1.62, 5.31, 15.55], [-4.06, 9.33, 15.55], [1.9, 3.25, 15.64], [0.82, 7.31, 15.71], [-10.55, 8.76, 15.72], [-7.31, 11.19, 15.8], [3.66, 8.03, 16.97], [-4.46, 12.2, 17.05], [-2.17, 6.26, 17.05], [-7.85, 9.71, 17.22], [4.26, 6.03, 17.29], [1.42, 2.01, 17.29], [-0.67, 2.34, 17.37], [1.62, 7.89, 17.54], [2.17, 5.8, 17.54], [-6.5, 12.06, 17.62], [-4.06, 8.9, 18.79], [2.02, 3.29, 18.87], [-0.82, 4.74, 18.87], [-10.43, 8.8, 18.94], [-1.62, 6.74, 19.03], [-7.31, 10.76, 19.03], [0.41, 7.17, 19.12], [4.74, 6.84, 19.19], [-6.09, 9.03, 19.2], [1.22, 5.17, 19.28], [-6.35, 11.95, 20.45], [1.22, 2.15, 20.52], [-3.78, 10.0, 20.52], [2.43, 6.17, 20.7], [-7.1, 8.04, 20.77], [-1.42, 4.02, 20.77], [-8.11, 9.9, 20.85], [-6.9, 13.92, 21.02], [-1.9, 6.07, 21.02], [0.67, 4.12, 21.1], [-6.89, 10.91, 22.26], [0.39, 7.02, 22.33], [-10.42, 9.21, 22.32], [-6.1, 8.9, 22.41], [-4.07, 9.32, 22.47], [1.63, 5.31, 22.5], [4.75, 7.26, 22.6], [-4.85, 11.35, 22.68], [-7.71, 12.77, 22.65], [-1.65, 7.16, 22.75], [0.8, 4.04, 23.94], [-7.35, 8.16, 23.98], [-7.9, 10.26, 23.96], [-5.01, 13.74, 24.2], [1.4, 2.02, 24.19], [-7.1, 13.99, 24.29], [2.2, 6.36, 24.28], [-1.22, 3.89, 24.56], [-3.51, 9.81, 24.42], [-9.39, 8.05, 24.57], [1.69, 4.87, 25.67], [4.87, 7.26, 25.88], [-6.59, 8.74, 25.73], [-7.59, 12.68, 25.74], [-7.37, 10.68, 25.96], [-1.65, 6.82, 25.99], [-5.27, 11.06, 25.98], [1.85, 2.81, 26.06], [-0.33, 5.28, 26.12], [-4.66, 9.05, 25.92], [-3.46, 3.94, 6.61], [-1.69, 10.27, 6.87], [-0.85, 1.97, 6.69], [-5.92, 6.44, 6.83], [1.4, 8.0, 7.05], [-4.32, 12.03, 7.04], [0.32, 9.74, 6.85], [-4.03, 5.79, 7.2], [-4.77, 14.04, 7.2], [-2.14, 12.14, 7.17], [1.55, 10.88, 8.21], [-8.11, 7.02, 8.44], [-1.91, 9.22, 8.52], [2.39, 8.91, 8.5], [-1.23, 1.27, 8.6], [-6.88, 5.3, 8.52], [-3.77, 7.26, 8.76], [-2.06, 3.25, 8.8], [-4.88, 4.73, 8.74], [-4.5, 15.15, 8.85], [-2.01, 12.05, 10.01], [1.2, 8.18, 10.14], [0.66, 10.26, 10.08], [-2.18, 5.68, 10.29], [-1.42, 10.04, 10.38], [-4.27, 6.02, 10.36], [-6.36, 6.35, 10.4], [-4.05, 11.9, 10.6], [-0.67, 1.78, 10.6], [-0.8, 8.02, 10.67], [-6.9, 4.88, 11.83], [-3.66, 7.31, 11.91], [2.02, 8.76, 11.92], [-4.74, 4.79, 11.98], [1.22, 10.76, 12.07], [-4.46, 14.78, 12.07], [-2.43, 3.15, 12.16], [-0.94, 10.85, 12.23], [-3.25, 13.05, 12.24], [-1.62, 1.15, 12.32], [-9.19, 7.93, 13.49], [-4.46, 6.17, 13.57], [-6.62, 5.99, 13.57], [-3.25, 10.19, 13.74], [-4.26, 12.05, 13.81], [1.42, 8.04, 13.81], [-2.43, 5.88, 13.89], [-1.22, 9.9, 14.06], [0.94, 10.08, 14.06], [3.51, 8.14, 14.14], [-9.74, 6.89, 15.31], [-2.43, 3.02, 15.39], [-4.74, 5.22, 15.4], [-3.25, 12.92, 15.46], [-6.9, 5.31, 15.55], [-1.22, 1.29, 15.55], [-0.94, 11.28, 15.64], [-7.7, 7.31, 15.71], [-2.02, 8.76, 15.72], [-4.46, 3.16, 15.8], [-4.86, 8.03, 16.97], [-1.62, 4.16, 17.05], [-5.01, 14.29, 17.05], [0.67, 9.71, 17.22], [-4.26, 6.03, 17.29], [-1.42, 10.04, 17.29], [-3.51, 10.37, 17.37], [-6.9, 7.89, 17.54], [-6.35, 5.8, 17.54], [-3.66, 4.02, 17.62], [-1.22, 0.86, 18.79], [-0.82, 11.33, 18.87], [-3.66, 12.78, 18.87], [-1.9, 8.8, 18.94], [-4.46, 14.78, 19.03], [1.22, 10.76, 19.03], [-8.11, 7.17, 19.12], [-3.78, 6.84, 19.19], [2.43, 9.03, 19.2], [-7.31, 5.17, 19.28], [-3.51, 3.92, 20.45], [-1.62, 10.19, 20.52], [-0.94, 1.97, 20.52], [-6.09, 6.17, 20.7], [1.42, 8.04, 20.77], [-4.26, 12.05, 20.77], [0.41, 9.9, 20.85], [-4.06, 5.88, 21.02], [-4.74, 14.1, 21.02], [-2.17, 12.15, 21.1], [-4.05, 2.87, 22.26], [-8.13, 7.02, 22.34], [-1.9, 9.21, 22.33], [2.43, 8.9, 22.41], [-1.23, 1.28, 22.46], [-6.89, 5.32, 22.49], [-3.77, 7.25, 22.61], [-2.02, 3.32, 22.69], [-4.86, 4.74, 22.66], [-4.49, 15.19, 22.75], [-2.02, 12.07, 23.93], [1.17, 8.15, 23.96], [0.61, 10.25, 23.93], [-2.16, 5.71, 24.23], [-1.45, 10.05, 24.2], [-4.25, 5.96, 24.29], [-6.3, 6.36, 24.28], [-4.06, 11.92, 24.55], [-0.65, 1.78, 24.39], [-0.87, 8.05, 24.61], [-6.82, 4.88, 25.65], [-3.66, 7.27, 25.88], [1.97, 8.77, 25.66], [-4.71, 4.65, 25.78], [1.15, 10.66, 25.93], [-4.47, 14.85, 25.95], [-2.37, 3.0, 26.02], [-0.97, 10.88, 26.05], [-3.12, 13.35, 26.04], [3.89, 9.04, 25.86], [-0.08, 1.34, 38.21], [-1.03, 4.02, 37.97], [1.34, 3.33, 36.8], [0.38, 6.06, 36.8], [-1.03, 4.02, 35.2], [-0.09, 1.34, 35.3], [0.38, 6.03, 33.76], [1.34, 3.34, 33.76], [-0.08, 1.35, 32.32], [-1.02, 4.03, 32.26], [1.31, 3.37, 30.8], [0.4, 6.03, 30.82], [-1.0, 4.09, 29.23], [-0.11, 1.35, 29.45], [0.46, 6.13, 27.92], [1.44, 3.16, 28.07], [-5.76, 5.36, 38.21], [-6.71, 8.04, 37.97], [-4.34, 7.35, 36.8], [-5.3, 10.07, 36.8], [-6.71, 8.04, 35.2], [-5.77, 5.36, 35.3], [-5.3, 10.05, 33.76], [-4.34, 7.36, 33.76], [-5.76, 5.36, 32.31], [-6.7, 8.04, 32.25], [-4.39, 7.37, 30.75], [-5.3, 10.01, 30.79], [-6.73, 8.05, 29.09], [-5.82, 5.37, 29.44], [-5.29, 10.38, 28.1], [-4.23, 7.25, 28.0], [-7.66, 10.72, 38.21], [2.76, 5.36, 37.97], [-6.23, 12.7, 36.8], [4.17, 7.4, 36.8], [2.76, 5.36, 35.2], [-7.66, 10.72, 35.3], [4.17, 7.37, 33.76], [-6.24, 12.72, 33.76], [-7.66, 10.72, 32.33], [2.75, 5.35, 32.28], [-6.24, 12.72, 30.86], [4.16, 7.36, 30.83], [2.76, 5.34, 29.34], [-7.66, 10.68, 29.45], [4.28, 7.42, 28.02], [-6.28, 12.83, 28.03], [-1.98, 6.7, 38.21], [-2.92, 9.38, 37.97], [-0.55, 8.69, 36.8], [-1.51, 11.41, 36.8], [-2.93, 9.38, 35.2], [-1.98, 6.7, 35.3], [-1.51, 11.39, 33.76], [-0.56, 8.7, 33.76], [-2.0, 6.69, 32.32], [-2.96, 9.36, 32.28], [-0.58, 8.68, 30.89], [-1.52, 11.35, 30.85], [-2.92, 9.35, 29.33], [-1.95, 6.69, 29.4], [-1.42, 11.29, 28.05], [-0.52, 8.65, 28.03], [-3.87, 12.06, 38.21], [-4.82, 14.74, 37.97], [-8.13, 6.01, 36.8], [-9.09, 8.74, 36.8], [-4.82, 14.73, 35.2], [-3.87, 12.06, 35.3], [-9.09, 8.71, 33.76], [-8.13, 6.02, 33.76], [-3.88, 12.05, 32.35], [-4.81, 14.74, 32.31], [-8.09, 6.08, 30.82], [-9.05, 8.72, 30.87], [-4.8, 14.73, 29.48], [-3.82, 12.07, 29.54], [-9.24, 8.6, 27.97], [-8.19, 5.84, 28.01], [1.81, 8.04, 38.21], [0.86, 10.72, 37.97], [-2.44, 1.99, 36.8], [-3.41, 4.72, 36.8], [0.86, 10.72, 35.2], [1.81, 8.04, 35.3], [-3.4, 4.7, 33.76], [-2.45, 2.0, 33.76], [1.81, 8.04, 32.3], [0.87, 10.72, 32.32], [-2.43, 2.04, 30.84], [-3.37, 4.69, 30.79], [0.83, 10.69, 29.5], [1.85, 8.01, 29.37], [-3.63, 4.67, 27.99], [-2.51, 2.13, 28.09]], "largest_force_eV_per_A": 0.013}, "run_times": ["structure search with the learned potential PET-MAD and D3 (336 atoms): 1,518 s on 16 vCPUs (Intel Xeon).", "r²SCAN+rVV10 potentials and edges of a bulk crystal in our DFT code (40 atoms): 10 s on 16 vCPUs (Intel Xeon).", "HSE06 band edges of a bulk crystal in our DFT code (40 atoms): 41 s on 60 vCPUs (AMD EPYC).", "r²SCAN+rVV10 relaxation of a slab in our DFT code, 7 runs (96 to 336 atoms): 173 to 2,173 s each on 16 vCPUs (AMD EPYC, Intel Xeon).", "r²SCAN+rVV10 single point of a slab in our DFT code, 3 runs (336 atoms): 413 to 883 s each on 60 vCPUs (AMD EPYC, Intel Xeon).", "r²SCAN+rVV10 single point of a slab in our DFT code, 4 runs (96 to 240 atoms): 119 to 347 s each on 16 vCPUs (AMD EPYC, Intel Xeon)."]}